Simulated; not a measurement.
{"material": "Pa-3 PtP₂(100) on Pnma SrZrO₃(010)", "family": "junctions of semiconductors and insulators", "design": {"substrate": "SrZrO3", "film": "PtP2", "fit": 1}, "method": "One abrupt interface between two stoichiometric slabs in vacuum, at 0 K, with the film strained to the substrate. Each crystal was relaxed beforehand in r²SCAN+rVV10 in VASP. The learned potential PET-MAD ranked its faces and endings, and with D3 chose the arrangement, and but for a ferromagnet set the film's thinning and inner displacements and each slab's far face, which DFT holds as they are. r²SCAN+rVV10 in our DFT code (PAW, 480 eV, dipole correction) relaxed up to 6 Å on each side of the interface, and the same atoms of each slab alone, for up to three pairs of endings. The values are those of the pair with the highest work of separation less what its two cuts cost in the potential. Band edges are those of the unstrained bulk crystals in HSE06, plus any spin–orbit shift from r²SCAN in VASP, lined up by the atoms' potentials in each slab's middle, and followed to the interface along any field there.", "check_against_measurements": {"summary": "The valence offsets were compared with published measurements on 103 pairs, whatever face was measured, and the conduction offsets on 40, many of them derived from measured gaps. They were 0.91 and 0.93 eV off (root mean square). Half of the valence offsets were within 0.38 eV, but 19 missed by over 1 eV, and the worst by 3.9 eV. Sorted afterwards, those with a face that is said to be made neutral by a partly filled plane, or with a warning of a field, did no better than predicting no change, and those with a gap of over 6 eV were about 1.2 eV off. The work and the dipole are unchecked. About a fifth of the library was added after this comparison: most of its magnets, ordered alloys and semimetals, every crystal of over 24 atoms, and those with Pr, Nd or a noble gas.", "properties": {"valence offset": {"bar": "missed, with a mean error in a change of 0.92 eV, against a bar of 0.35 and 1.76 for predicting no change", "least_change_taken_as_resolved": "0.95 eV"}, "conduction offset": {"bar": "missed, with a mean error in a change of 0.70 eV, against a bar of 0.35 and 1.42 for predicting no change", "least_change_taken_as_resolved": "0.95 eV"}}}, "known_limit": "Where a line on other endings gives only their values, their warnings weren't printed. Such an ending may have a field, charge in its bands, next to no gap or rearranged atoms, as about half of those in a test of junctions did.", "warnings": ["Nothing tests whether the two crystals would react, or whether this interface could be grown. Other faces, endings or oxygen contents can give very different values."], "caution": "Some of these results are doubtful; see the notes after them.", "substrate": {"formula": "SrZrO3", "space_group": "Pnma", "lattice_lengths_A": [5.826, 8.203, 5.782], "face": "(010)", "cells_in_the_ending": 1, "outer_planes_before_relaxing": "O₂, Zr₂ at 0.3 Å, O₂ at 0.6 Å, Sr₂O₂ at 2.4 Å", "hse06_gap_eV": 5.3, "spin_orbit_coupling_included": true, "bare_ionisation_energy_eV": 6.74, "bare_electron_affinity_eV": 1.43}, "film": {"formula": "PtP2", "space_group": "Pa-3", "lattice_lengths_A": [5.713, 5.713, 5.713], "face": "(100)", "cells_in_the_ending": 1, "outer_planes_before_relaxing": "P₂, Pt₂ at 0.6 Å, P₂ at 1.3 Å, P₂ at 2.9 Å", "hse06_gap_eV": 1.76, "spin_orbit_coupling_included": true, "bare_ionisation_energy_eV": 6.12, "bare_electron_affinity_eV": 4.36}, "fit": "1 cell of PtP₂(100) on 1 of SrZrO₃(010), with [001] along [001], in 33.7 Å² and 98 atoms; the film is strained by +2.0% and +1.2% in the plane and −0.4% along its normal", "values": {"valence_offset_eV": 2.78, "conduction_offset_eV": -0.76, "work_of_separation_J_per_m2": 1.4, "shortest_distance_across_A": 1.64, "interface_dipole_eV": 2.17, "alignment": "straddling (type I), with the lower conduction edge in PtP₂ and the higher valence edge in PtP₂"}, "standard_errors": {}, "definitions": {"valence_offset_eV": "The film's valence edge less the substrate's.", "conduction_offset_eV": "The film's conduction edge less the substrate's.", "work_of_separation_J_per_m2": "The energy to part the interface into two relaxed slabs, with the film still strained.", "shortest_distance_across_A": "The shortest distance between an atom of the substrate and one of the film.", "interface_dipole_eV": "How far joining raises the film's levels against the substrate's, from where a common vacuum level puts them."}, "search": ["the learned potential PET-MAD, with D3's dispersion, relaxed 32 placings of 2 pairs of endings, and has a work of separation of 1.65 J/m² for this one", "SrZrO₃ ends, before relaxing and in one cell of its face, in O₂, Zr₂ at 0.3 Å, O₂ at 0.6 Å, Sr₂O₂ at 2.4 Å", "PtP₂ ends, before relaxing and in one cell of its face, in P₂, Pt₂ at 0.6 Å, P₂ at 1.3 Å, P₂ at 2.9 Å"], "other_endings": ["in the same DFT with SrZrO₃ ending in Sr₂O₂, O₂ at 1.7 Å, Zr₂ at 2.1 Å, O₂ at 2.4 Å, which ranks 0.36 J/m² behind: valence offset +3.43 eV, conduction offset −0.12 eV, dipole +4.28 eV and work of separation 1.05 J/m²"], "bonding": "shortest distance across 1.64 Å (P–O, the film's atom first); contacts within 1.17 times their covalent radii and 0.7 Å of both atoms' shortest: P–O 3.0 per nm² at 1.64 Å, P–Zr 3.0 per nm² at 2.80 Å, Pt–Zr 5.9 per nm² at 2.98–3.18 Å", "structure": {"cell_A": [[5.782, 0.0, 0.0], [0.0, 5.826, 0.0], [0.0, 0.0, 56.0]], "symbols": "Sr Sr O O O O Zr Zr O O Sr Sr O O O O Zr Zr O O Sr Sr O O O O Zr Zr O O Sr Sr O O O O Zr Zr O O Sr Sr O O O O Zr Zr O O P P Pt Pt P P P P Pt Pt P P P P Pt Pt P P P P Pt Pt P P P P Pt Pt P P P P Pt Pt P P P P Pt Pt P P P P Pt Pt P P", "substrate_atoms": 50, "positions_from_the_learned_potential_A": [[3.01, 0.24, 7.34], [5.67, 3.15, 7.35], [3.27, 2.74, 7.2], [5.4, 5.65, 7.2], [1.16, 1.74, 8.94], [1.73, 4.65, 8.94], [0.01, 0.02, 9.2], [2.88, 2.93, 9.2], [4.62, 4.08, 9.5], [4.06, 1.17, 9.5], [2.91, 5.64, 11.31], [5.76, 2.73, 11.31], [2.48, 3.03, 11.29], [0.41, 0.12, 11.29], [4.12, 1.24, 13.02], [4.55, 4.15, 13.02], [2.89, 2.91, 13.33], [0.0, 0.0, 13.33], [1.66, 4.59, 13.64], [1.23, 1.67, 13.64], [2.86, 0.18, 15.38], [0.04, 3.09, 15.38], [3.31, 2.81, 15.38], [5.36, 5.72, 15.38], [1.23, 1.67, 17.12], [1.66, 4.59, 17.12], [0.0, 0.0, 17.43], [2.89, 2.91, 17.43], [4.55, 4.15, 17.75], [4.12, 1.24, 17.75], [2.93, 5.65, 19.48], [5.75, 2.74, 19.48], [2.47, 3.02, 19.48], [0.42, 0.11, 19.48], [4.14, 1.26, 21.15], [4.54, 4.17, 21.28], [2.88, 2.89, 21.53], [0.0, 5.83, 21.53], [1.64, 4.56, 21.87], [1.23, 1.67, 21.75], [2.89, 0.13, 23.57], [5.78, 2.96, 23.55], [3.31, 2.66, 23.57], [5.35, 0.19, 23.58], [1.38, 1.49, 25.09], [1.51, 4.45, 25.04], [0.1, 5.76, 25.56], [2.81, 3.01, 25.56], [4.44, 4.26, 25.47], [4.11, 1.24, 26.23], [1.32, 5.64, 48.8], [4.21, 4.19, 48.8], [0.57, 3.51, 48.16], [3.47, 0.49, 48.16], [5.73, 1.2, 47.78], [2.83, 2.8, 47.78], [2.81, 5.72, 46.02], [5.7, 4.11, 46.02], [3.45, 3.45, 45.43], [0.56, 0.55, 45.43], [4.1, 1.2, 44.83], [1.21, 2.8, 44.83], [1.2, 5.73, 43.23], [4.09, 4.1, 43.23], [0.57, 3.45, 42.61], [3.46, 0.54, 42.61], [5.71, 1.18, 41.99], [2.82, 2.81, 41.99], [2.82, 5.72, 40.38], [5.71, 4.09, 40.38], [3.46, 3.45, 39.76], [0.57, 0.54, 39.76], [4.09, 1.18, 39.14], [1.2, 2.81, 39.14], [1.2, 5.73, 37.54], [4.09, 4.1, 37.54], [0.57, 3.45, 36.92], [3.46, 0.54, 36.92], [5.71, 1.18, 36.3], [2.82, 2.81, 36.3], [2.82, 5.72, 34.69], [5.71, 4.09, 34.69], [3.46, 3.45, 34.07], [0.57, 0.54, 34.08], [4.09, 1.18, 33.46], [1.2, 2.81, 33.45], [1.21, 5.73, 31.85], [4.11, 4.11, 31.85], [0.57, 3.47, 31.25], [3.46, 0.55, 31.23], [5.71, 1.21, 30.66], [2.81, 2.8, 30.69], [2.84, 5.68, 28.89], [5.77, 4.1, 28.92], [3.52, 3.41, 28.53], [0.61, 0.54, 28.44], [4.25, 1.29, 27.86], [1.35, 2.72, 27.89]], "relaxed_positions_A": [[3.01, 0.24, 7.34], [5.67, 3.15, 7.35], [3.27, 2.74, 7.2], [5.4, 5.65, 7.2], [1.16, 1.74, 8.94], [1.73, 4.65, 8.94], [0.01, 0.02, 9.2], [2.88, 2.93, 9.2], [4.62, 4.08, 9.5], [4.06, 1.17, 9.5], [2.91, 5.64, 11.31], [5.76, 2.73, 11.31], [2.48, 3.03, 11.29], [0.41, 0.12, 11.29], [4.12, 1.24, 13.02], [4.55, 4.15, 13.02], [2.89, 2.91, 13.33], [0.0, 0.0, 13.33], [1.66, 4.59, 13.64], [1.23, 1.67, 13.64], [2.86, 0.18, 15.38], [0.04, 3.09, 15.38], [3.31, 2.81, 15.38], [5.36, 5.72, 15.38], [1.23, 1.67, 17.12], [1.66, 4.59, 17.12], [0.0, 0.0, 17.43], [2.89, 2.91, 17.43], [4.55, 4.15, 17.75], [4.12, 1.24, 17.75], [2.93, 5.65, 19.48], [5.75, 2.74, 19.48], [2.47, 3.02, 19.48], [0.42, 0.11, 19.48], [4.14, 1.26, 21.16], [4.52, 4.17, 21.26], [2.88, 2.88, 21.52], [-0.0, 5.82, 21.54], [1.62, 4.54, 21.88], [1.25, 1.64, 21.77], [2.87, 0.12, 23.55], [5.79, 2.97, 23.55], [3.33, 2.66, 23.57], [5.33, 0.14, 23.59], [1.37, 1.48, 25.07], [1.52, 4.43, 25.06], [0.12, 5.78, 25.59], [2.85, 3.0, 25.53], [4.44, 4.24, 25.58], [4.13, 1.26, 26.28], [1.31, 5.72, 48.85], [4.19, 4.26, 48.85], [0.55, 3.59, 48.21], [3.45, 0.57, 48.21], [5.71, 1.28, 47.82], [2.81, 2.88, 47.82], [2.79, 5.79, 46.07], [5.68, 4.19, 46.06], [3.44, 3.53, 45.48], [0.54, 0.63, 45.48], [4.08, 1.28, 44.88], [1.2, 2.88, 44.88], [1.19, 5.8, 43.27], [4.07, 4.18, 43.27], [0.55, 3.53, 42.65], [3.44, 0.62, 42.65], [5.7, 1.26, 42.03], [2.81, 2.89, 42.03], [2.81, 5.8, 40.43], [5.7, 4.17, 40.43], [3.44, 3.53, 39.81], [0.55, 0.62, 39.81], [4.07, 1.26, 39.19], [1.19, 2.89, 39.19], [1.19, 5.8, 37.58], [4.07, 4.18, 37.58], [0.55, 3.53, 36.96], [3.44, 0.62, 36.96], [5.7, 1.26, 36.34], [2.81, 2.89, 36.34], [2.81, 5.8, 34.74], [5.7, 4.17, 34.74], [3.44, 3.53, 34.12], [0.55, 0.62, 34.12], [4.07, 1.26, 33.5], [1.19, 2.89, 33.5], [1.21, 5.81, 31.89], [4.12, 4.19, 31.88], [0.58, 3.54, 31.29], [3.47, 0.63, 31.27], [5.73, 1.29, 30.68], [2.81, 2.87, 30.71], [2.92, 5.74, 28.96], [5.86, 4.16, 28.94], [3.62, 3.47, 28.58], [0.7, 0.56, 28.45], [4.34, 1.3, 27.91], [1.46, 2.73, 27.95]], "largest_force_eV_per_A": 0.053}, "notes_on_the_results": {"warnings": ["Alone, the slab of PtP₂ has states deep in its gap, as a face that isn't fully reconstructed does. Its bare levels, the dipole and the work may therefore be far from a real surface's."]}, "run_times": ["structure search with the learned potential PET-MAD and D3 (98 atoms): 169 s on 16 vCPUs (AMD EPYC).", "r²SCAN+rVV10 potentials and edges of a bulk crystal in our DFT code, 2 runs (12 to 20 atoms): 4 to 7 s each on 16 vCPUs (AMD EPYC).", "HSE06 band edges of a bulk crystal in our DFT code (20 atoms): 8 s on 60 vCPUs (AMD EPYC).", "HSE06 band edges of a bulk crystal in our DFT code (12 atoms): 7 s on 16 vCPUs (AMD EPYC).", "r²SCAN+rVV10 relaxation of a slab in our DFT code, 5 runs (48 to 98 atoms): 42 to 528 s each on 16 vCPUs (AMD EPYC, Intel Xeon).", "r²SCAN+rVV10 single point of a slab in our DFT code, 5 runs (48 to 98 atoms): 19 to 369 s each on 16 vCPUs (AMD EPYC, Intel Xeon)."]}